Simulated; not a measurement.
{"series": "W clusters on bare TiN(100)", "what_changes": "the number of atoms", "about": "These values are gathered from the members' own records, and the series may have further members that aren't given here. A pair of members is compared in the methods that have both. The methods disagree on it if two put it in opposite orders, each by more than any stated margin, and it's otherwise too close to tell if one is within that margin. Signs are counted likewise. A percentage is null where the mean size is within the margin. Agreement between methods doesn't show that they're right.", "quantities": [{"quantity": "binding of the last atom, against a lone adatom, in eV", "methods_and_checks": ["Slab DFT in our DFT code, on the lowest flat and heaped clusters that a search with learned potentials and DFT found. Each semilocal method relaxed those, and any hybrid's or VASP's values are single points. A positive binding is a gain. One that breaks or much stretches a bond of the slab counts as reacted, and is used only where no other was found, or where most clusters react. A cluster is heaped if an atom sits on top of others, or stands over 1.2 Å above one and clearly further from the slab, so an upright one counts. Any other is called flat, and can be tilted, puckered or even three-dimensional. Either may be a saddle. This method missed our own marks against measurements. In r²SCAN+rVV10, dimers' binding on metals had a median error of 47% (0.09 eV; always guessing the measured median gives 34%), too strong in 6 of 14, with the right sign in 10 of 11 changes over 0.1 eV. Lone atoms' binding, nearly all on metals, had a median error of 26% (0.53 eV; always guessing the measured median gives 15%), too strong in 21 of 26, with the right sign in 48 of 62 changes over 0.1 eV. Whether the flat cluster of six is the lower gave the observed wetting in 50 of 59 pairs, and wrongly said 'wets' in 9 and 'does not wet' in 0, while guessing that metals alone are wetted gets 50. No nitride, silica or passivated face was among these. The search can miss a form's lowest cluster, and the slab, its mesh or a sheet's cell can be too small. A search of twice the effort from another seed, on 25 random pairs whose surface mostly stays intact, ended over 0.1 eV lower for 8 of 129 structures and as much higher for 1 (by at most 1.2 eV, or 11% of that one's binding against free atoms). It found 6 forms that the first hadn't, and missed 3. With a denser mesh (and a metal one layer thicker) or a wider sheet, the binding per atom of 12 clusters of four against free atoms moved by at most 0.09 eV (2%). Heaped less flat moved by at most 0.11 eV (10% of its mean size), but for one case whose new search missed the lowest heap, by 2.0 eV."], "members": [{"member": "2 atoms", "r²SCAN+rVV10": 2.75, "RPBE": 2.84, "PBEsol": 3.1}, {"member": "3 atoms", "r²SCAN+rVV10": 2.63, "RPBE": 2.42, "PBEsol": 2.67}, {"member": "4 atoms", "note": "Its own record lists doubts.", "r²SCAN+rVV10": 4.31, "RPBE": 4.08, "PBEsol": 4.47}, {"member": "5 atoms", "note": "Its own record lists doubts.", "r²SCAN+rVV10": 3.09, "RPBE": 3.23, "PBEsol": 3.13}, {"member": "6 atoms", "note": "Its own record lists doubts.", "r²SCAN+rVV10": 3.0, "RPBE": 3.02, "PBEsol": 3.24}], "agreement": {"margin": 0.05, "all methods": {"on_each_member's_sign": {"agree": 5, "disagree": 0}, "on_each_pair's_order": {"agree": 8, "disagree": 1, "too_close_to_tell": 1}}, "RPBE against r²SCAN+rVV10": {"on_each_member's_sign": {"agree": 5, "disagree": 0}, "on_each_pair's_order": {"agree": 10, "disagree": 0}, "mean_difference": -0.038, "mean_absolute_difference_as_percent_of_the_mean_size": 4.4, "mean_absolute_difference_in_changes_between_members_as_percent_of_their_mean_size": 28.1}, "PBEsol against r²SCAN+rVV10": {"on_each_member's_sign": {"agree": 5, "disagree": 0}, "on_each_pair's_order": {"agree": 8, "disagree": 1, "too_close_to_tell": 1}, "mean_difference": 0.166, "mean_absolute_difference_as_percent_of_the_mean_size": 5.3, "mean_absolute_difference_in_changes_between_members_as_percent_of_their_mean_size": 22.2}}}, {"quantity": "energy per atom over the bulk metal, in eV", "methods_and_checks": ["Slab DFT in our DFT code, on the lowest flat and heaped clusters that a search with learned potentials and DFT found. Each semilocal method relaxed those, and any hybrid's or VASP's values are single points. A positive binding is a gain. One that breaks or much stretches a bond of the slab counts as reacted, and is used only where no other was found, or where most clusters react. A cluster is heaped if an atom sits on top of others, or stands over 1.2 Å above one and clearly further from the slab, so an upright one counts. Any other is called flat, and can be tilted, puckered or even three-dimensional. Either may be a saddle. This method missed our own marks against measurements. In r²SCAN+rVV10, dimers' binding on metals had a median error of 47% (0.09 eV; always guessing the measured median gives 34%), too strong in 6 of 14, with the right sign in 10 of 11 changes over 0.1 eV. Lone atoms' binding, nearly all on metals, had a median error of 26% (0.53 eV; always guessing the measured median gives 15%), too strong in 21 of 26, with the right sign in 48 of 62 changes over 0.1 eV. Whether the flat cluster of six is the lower gave the observed wetting in 50 of 59 pairs, and wrongly said 'wets' in 9 and 'does not wet' in 0, while guessing that metals alone are wetted gets 50. No nitride, silica or passivated face was among these. The search can miss a form's lowest cluster, and the slab, its mesh or a sheet's cell can be too small. A search of twice the effort from another seed, on 25 random pairs whose surface mostly stays intact, ended over 0.1 eV lower for 8 of 129 structures and as much higher for 1 (by at most 1.2 eV, or 11% of that one's binding against free atoms). It found 6 forms that the first hadn't, and missed 3. With a denser mesh (and a metal one layer thicker) or a wider sheet, the binding per atom of 12 clusters of four against free atoms moved by at most 0.09 eV (2%). Heaped less flat moved by at most 0.11 eV (10% of its mean size), but for one case whose new search missed the lowest heap, by 2.0 eV."], "members": [{"member": "2 atoms", "r²SCAN+rVV10": 3.71, "RPBE": 3.46, "PBEsol": 3.55}, {"member": "3 atoms", "r²SCAN+rVV10": 3.29, "RPBE": 3.12, "PBEsol": 3.18}, {"member": "4 atoms", "note": "Its own record lists doubts.", "r²SCAN+rVV10": 2.66, "RPBE": 2.54, "PBEsol": 2.54}, {"member": "5 atoms", "note": "Its own record lists doubts.", "r²SCAN+rVV10": 2.53, "RPBE": 2.36, "PBEsol": 2.42}, {"member": "6 atoms", "note": "Its own record lists doubts.", "r²SCAN+rVV10": 2.46, "RPBE": 2.28, "PBEsol": 2.33}], "agreement": {"margin": 0.04, "all methods": {"on_each_member's_sign": {"agree": 5, "disagree": 0}, "on_each_pair's_order": {"agree": 10, "disagree": 0}}, "RPBE against r²SCAN+rVV10": {"on_each_member's_sign": {"agree": 5, "disagree": 0}, "on_each_pair's_order": {"agree": 10, "disagree": 0}, "mean_difference": -0.178, "mean_absolute_difference_as_percent_of_the_mean_size": 6.1, "mean_absolute_difference_in_changes_between_members_as_percent_of_their_mean_size": 8.3}, "PBEsol against r²SCAN+rVV10": {"on_each_member's_sign": {"agree": 5, "disagree": 0}, "on_each_pair's_order": {"agree": 10, "disagree": 0}, "mean_difference": -0.126, "mean_absolute_difference_as_percent_of_the_mean_size": 4.3, "mean_absolute_difference_in_changes_between_members_as_percent_of_their_mean_size": 3.7}}}, {"quantity": "heaped less flat, for the whole cluster (positive if flat is lower), in eV", "methods_and_checks": ["Slab DFT in our DFT code, on the lowest flat and heaped clusters that a search with learned potentials and DFT found. Each semilocal method relaxed those, and any hybrid's or VASP's values are single points. A positive binding is a gain. One that breaks or much stretches a bond of the slab counts as reacted, and is used only where no other was found, or where most clusters react. A cluster is heaped if an atom sits on top of others, or stands over 1.2 Å above one and clearly further from the slab, so an upright one counts. Any other is called flat, and can be tilted, puckered or even three-dimensional. Either may be a saddle. This method missed our own marks against measurements. In r²SCAN+rVV10, dimers' binding on metals had a median error of 47% (0.09 eV; always guessing the measured median gives 34%), too strong in 6 of 14, with the right sign in 10 of 11 changes over 0.1 eV. Lone atoms' binding, nearly all on metals, had a median error of 26% (0.53 eV; always guessing the measured median gives 15%), too strong in 21 of 26, with the right sign in 48 of 62 changes over 0.1 eV. Whether the flat cluster of six is the lower gave the observed wetting in 50 of 59 pairs, and wrongly said 'wets' in 9 and 'does not wet' in 0, while guessing that metals alone are wetted gets 50. No nitride, silica or passivated face was among these. The search can miss a form's lowest cluster, and the slab, its mesh or a sheet's cell can be too small. A search of twice the effort from another seed, on 25 random pairs whose surface mostly stays intact, ended over 0.1 eV lower for 8 of 129 structures and as much higher for 1 (by at most 1.2 eV, or 11% of that one's binding against free atoms). It found 6 forms that the first hadn't, and missed 3. With a denser mesh (and a metal one layer thicker) or a wider sheet, the binding per atom of 12 clusters of four against free atoms moved by at most 0.09 eV (2%). Heaped less flat moved by at most 0.11 eV (10% of its mean size), but for one case whose new search missed the lowest heap, by 2.0 eV."], "members": [{"member": "4 atoms", "note": "Its own record lists doubts.", "r²SCAN+rVV10": 2.22, "RPBE": 1.65, "PBEsol": 2.36}, {"member": "5 atoms", "note": "Its own record lists doubts.", "r²SCAN+rVV10": -0.76, "RPBE": -0.99, "PBEsol": -0.68}, {"member": "6 atoms", "note": "Its own record lists doubts.", "r²SCAN+rVV10": 0.23, "RPBE": -0.39, "PBEsol": 0.31}], "agreement": {"margin": 0.05, "all methods": {"on_each_member's_sign": {"agree": 2, "disagree": 1}, "on_each_pair's_order": {"agree": 3, "disagree": 0}}, "RPBE against r²SCAN+rVV10": {"on_each_member's_sign": {"agree": 2, "disagree": 1}, "on_each_pair's_order": {"agree": 3, "disagree": 0}, "mean_difference": -0.473, "mean_absolute_difference_as_percent_of_the_mean_size": 44.2, "mean_absolute_difference_in_changes_between_members_as_percent_of_their_mean_size": 13.1}, "PBEsol against r²SCAN+rVV10": {"on_each_member's_sign": {"agree": 3, "disagree": 0}, "on_each_pair's_order": {"agree": 3, "disagree": 0}, "mean_difference": 0.1, "mean_absolute_difference_as_percent_of_the_mean_size": 9.3, "mean_absolute_difference_in_changes_between_members_as_percent_of_their_mean_size": 2.0}}}]}